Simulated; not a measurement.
{"series": "The size of Cr on a site of B in crystals with a gap, at the charge +1", "what_changes": "the host", "about": "These values are gathered from the members' own records, and the series may have further members that aren't given here. A pair of members is compared in the methods that have both. The methods disagree on it if two put it in opposite orders, each by more than any stated margin, and it's otherwise too close to tell if one is within that margin. Signs are counted likewise. A percentage is null where the mean size is within the margin. Agreement between methods doesn't show that they're right.", "quantities": [{"quantity": "the relaxation volume with the Fermi level tied to the conduction band's edge, in Å³", "methods_and_checks": ["Plane-wave PAW DFT, from supercells' stresses, with each method on its own lattice. Against measurements, and as a share of their mean size, HSE06 missed the volumes of 12 dopants in Si, Ge, GaAs and diamond by 20% on average, the pressure shifts of 16 levels in Si, Ge, GaAs and InP by 19%, and the traceless dipoles of 6 defects in Si and diamond by 26%, with every clear sign right. Most of those levels' shifts are largely the band's own. No other host was checked, and so no oxide or nitride."], "members": [{"member": "zinc-blende BAs", "HSE06": 14.9, "DD-r²SCAN": 14.8, "r²SCAN": 14.5}, {"member": "zinc-blende BN", "HSE06": 9.8, "DD-r²SCAN": 9.9, "r²SCAN": 10.0}], "agreement": {"margin": 0.7, "all methods": {"on_each_member's_sign": {"agree": 2, "disagree": 0}, "on_each_pair's_order": {"agree": 1, "disagree": 0}}, "DD-r²SCAN against HSE06": {"on_each_member's_sign": {"agree": 2, "disagree": 0}, "on_each_pair's_order": {"agree": 1, "disagree": 0}, "mean_difference": 0.0, "mean_absolute_difference_as_percent_of_the_mean_size": 0.8, "mean_absolute_difference_in_changes_between_members_as_percent_of_their_mean_size": 3.9}, "r²SCAN against HSE06": {"on_each_member's_sign": {"agree": 2, "disagree": 0}, "on_each_pair's_order": {"agree": 1, "disagree": 0}, "mean_difference": -0.1, "mean_absolute_difference_as_percent_of_the_mean_size": 2.4, "mean_absolute_difference_in_changes_between_members_as_percent_of_their_mean_size": 11.8}}}]}